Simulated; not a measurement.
{"formula": "NiSc6Se5", "space_group": "C2/m", "property": "plasma frequency and Fermi velocity", "method": {"name": "r²SCAN", "program": "The DFT code and BoltzTraP2 26.3.1", "known_error": "In our tests on 28 metals, its plasma frequencies missed the measured ones by 13% in the median and were mostly too high, most of all in the magnets Fe and FeSn, at 1.7 and 2.6 times the measured."}, "notes": ["BoltzTraP2 interpolated the bands from 4906 irreducible k-points. The sums over the Fermi surface are at 300 K, without spin–orbit coupling. The plasma frequency is Drude's, unscreened. All electrons are taken to have one mean free path λ, which isn't calculated. Correlations that make electrons heavier are left out."], "caution": "Some of these results are doubtful; see the notes after them.", "structure": {"cell": {"a": 6.702, "b": 11.586, "c": 6.692, "beta": 109.55}, "sites": [["Ni", "2a", 0, 0, 0], ["Sc", "4i", 0.2244, 0, 0.7684], ["Sc", "8j", 0.2264, 0.1509, 0.229], ["Se", "2d", 0, 0.5, 0.5], ["Se", "4g", 0, 0.3342, 0], ["Se", "4h", 0, 0.1752, 0.5]], "relaxed_in": "r²SCAN", "starting_structure": "a guess, made by putting other elements into another crystal's structure, and relaxing or resizing it with learned potentials"}, "values": {"plasma_frequency_eV": 1.28, "rms_fermi_velocity_1e5_m_per_s": 2.38, "resistivity_times_mean_free_path_1e-16_ohm_m2": 78.6, "lowest_plasma_frequency_eV": 1.24, "highest_plasma_frequency_eV": 1.36, "resistivity_times_mean_free_path_along_best_axis_1e-16_ohm_m2": 68.2, "resistivity_times_mean_free_path_along_worst_axis_1e-16_ohm_m2": 85.6}, "ground_state": {"method": "r²SCAN", "program": "dft", "energy_above_hull_meV_per_atom": 0, "magnetic_order": "none"}, "notes_on_the_results": {"notes": ["The plasma frequency is 1.36 eV at 2° from a, 1.25 at 2° from the normal to the ab plane and 1.24 along b, with a root mean square of 1.28. On their own k-mesh, these sums have 0.23 states per eV and atom at the Fermi level.", "The resistivity times λ is 68.2 × 10⁻¹⁶ Ω m² at 18° from the normal to the bc plane, 84.4 at 18° from c and 85.6 along b, with a harmonic mean of 78.6.", "In this method it has few carriers, whose number rests on a slight overlap of the bands, so these figures are only rough."]}, "run_times": {"this_property": ["r²SCAN single point with band energies, 12 runs (12 atoms, 192 k-points): from 16 s (bands at 94 k-points) to 85 s (bands at 1,635 k-points) on 16 vCPUs (AMD EPYC), summing to 9.0 min.", "BoltzTraP2, band interpolation and Boltzmann transport, 4 runs (12 atoms, 6 bands): from 2 s (94 irreducible k-points) to 12 s (1,841 irreducible k-points) on 4 vCPUs (AMD EPYC), summing to 19 s.", "BoltzTraP2, band interpolation and Boltzmann transport (12 atoms, 6 bands, 4,906 irreducible k-points): 55 s on 32 vCPUs (AMD EPYC).", "Together these used 2.9 vCPU-hours."]}}